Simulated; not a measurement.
{"property": "local vibrational modes of a defect", "host": "4H-SiC", "formula": "SiC", "defect": "N on a site of C paired with N on a site of C", "symbol": "N_C–N_C", "charge": "0", "space_group_of_the_host": "P6_3mc", "series": ["Local modes of N on a site of C paired with another defect, in 4H-SiC", "Local modes of N_C–N_C in 4H-SiC, by charge", "Local modes of N_C–N_C(0) across hosts"], "method": "Every value is calculated by DFT, and not measured, in the plane-wave PAW program VASP 6.6.1, and is in the meta-GGA r²SCAN unless it's under another method's name. The cell has 96 sites, on the lattice of r²SCAN in our DFT code, with one mean-value k-point, a cutoff of 500 eV and the PAW files C_GW_new, N_GW_new and Si. Each run began with a rough one in PBEsol. The form and spin that it starts from were the lowest at this charge in HSE06, in a search of many sites, shapes and spins in our DFT code, on an earlier build, in which this charge is stable for some Fermi levels. That leaves out states whose carrier spreads into the host's bands. Such a search misses a lower form in about 4% of cases. r²SCAN relaxed that start, and moved each light atom (N#1 and N#2) by ±0.02 Å along three axes. The other force constants began as the perfect supercell's in r²SCAN, with guessed springs for new bonds. Those that a local mode needs were then calculated, by further moves along it, until at least 95% of it lay along calculated moves. That analysis is by our own code. To compare methods, the screened hybrid HSE06 and the GGAs PBEsol and RPBE were each set to relax the defect in that cell, and to move it there along the highest of those modes, up to three (only the highest of a degenerate set), allowing for a small change in their shape. All keep that one lattice. Each method's own would change its values. There is no dispersion term, spin–orbit coupling, temperature or zero-point expansion of the lattice.", "lab_check": "For modes of heavier atoms, r²SCAN passed a check against 45 measured lines in semiconductors, with none in an oxide. It found no mode for one. Its harmonic values of the rest were 2.0% off on average and 9% at worst, and its changes between defects in one host were 8% off, with the right sign in 269 of the 270 that were over 3%. HSE06 was about 2% off, and PBEsol and RPBE 3 to 4% too low. Over both H and heavier atoms, 45 isotope shifts were 4.6% off. Most of the measured lines were read in abstracts, reviews and tables, and no mode in a gap of the host's bands was among them.", "known_error": "In 95 defects in oxides, nitrides and other crystals with wide gaps, a cell of about twice this size changed local modes by 0.5% on average and 2.6% at most, but for one that relaxed otherwise. A 2×2×2 k-mesh changed those of about 120 defects by 0.2% on average and 3% at most. Harder PAW files at 950 eV changed 115 defects' modes by 0.5% on average and 7% at most. Moving every atom changed three defects' by at most 0.2%. A mode near a band's edge can count as local in one cell and not in another, and one can be missed if it's weakly localised, above all in a gap, or if it lies mostly on a displaced neighbour. Under 1,000 cm⁻¹ HSE06's values, which come from its forces, are now and then rough. ", "definitions": "A local mode here lies outside the perfect crystal's phonon bands (over 1% above their top, or in a gap and 2.5% clear of them), and has at least 30% of its kinetic energy on the light atoms and their neighbours. The defect's other atoms may have modes of their own, which are given apart, and only where they were calculated and lie over 2% above the bands. The point group is that of the atoms within about 3 Å of the defect, to 0.05 Å. Modes that it makes degenerate are given as one, at their mean, since the cell's shape and its k-points can split them, and can lower the point group too. Wavenumbers are harmonic unless they're called anharmonic, and are for each element's commonest isotope. Whether a mode shows in infrared absorption or Raman scattering isn't calculated. A light atom's force constants and own wavenumbers are with every other atom held, along its three principal axes, and aren't lines of a spectrum. Its quartiles are those of the wavenumbers among which its kinetic energy along that axis is shared once all atoms move. Inside the host's bands these are rough, since they rest mostly on the perfect crystal's force constants, and are no sharp lines. A small v is a vacancy.", "notes": ["PBEsol has no value for a mode that may mix strongly with others in that method, or that it found unstable."], "structure_in_r²SCAN": {"shape": "One N lies on a 4-fold site of C, with 4 Si at 1.83 to 1.99 Å. One N lies on a 4-fold site of C, with 3 Si at 1.80 to 1.81 Å. Those two atoms are 3.24 Å apart. Of the host's other atoms, these have drawn together: Si–Si from 3.08 to 2.44 Å, Si–Si from 3.08 to 2.58 Å and Si–Si from 3.08 to 2.58 Å.", "point_group": "Cs", "atoms_Å": {"N#1": "0.000 0.000 0.000", "N#2": "0.003 -1.845 -2.664", "Si#3": "-1.510 -2.562 -2.009", "Si#4": "1.517 -2.562 -2.009", "Si#5": "0.003 -1.689 -4.469", "Si#6": "-1.543 -0.809 0.561", "Si#7": "1.550 -0.809 0.560", "Si#8": "0.004 0.721 -1.720", "Si#9": "0.004 1.953 0.381", "C#10": "3.047 0.124 -0.086"}, "largest_force_left_eV/Å": 0.009}, "electrons_in_r²SCAN": {"net_spin_μB": 0, "least_gap_within_one_spin_at_the_k_point_eV": 1.48, "energies_of_other_net_spins_above_it_unrelaxed_eV": {"2 μB": 1.45}}, "top_of_the_host's_phonon_bands_in_r²SCAN": "956 cm⁻¹, from the force constants of a perfect cell of 160 sites. Those lack the long-range field of the longest longitudinal optical waves, which may lie higher, or in a gap. Without that field a gap among the optical bands can also close, and a mode in it then isn't listed.", "local_modes": [{"r²SCAN_wavenumber_cm⁻¹": 699, "degeneracy": 1, "lies": "in the gap between the host's phonon bands, from 627 to 740 cm⁻¹", "shares_of_its_kinetic_energy": {"N#1": 0.53, "Si#6": 0.09, "Si#7": 0.07, "C#10": 0.07}, "moves_for_a_longest_of_1": {"N#1": "0.98 0.09 -0.15", "Si#6": "-0.26 -0.11 0.07", "Si#7": "-0.24 0.09 -0.04", "Si#8": "-0.04 -0.03 0.09", "C#10": "0.31 -0.21 0.13"}, "changes_of_bonds_with_those_moves": {"N#1–Si#6": 1.21, "N#1–Si#7": -1.01, "N#1–Si#8": -0.27}, "direction_of_N#1's_move": "81° from the c axis", "isotopes_in_r²SCAN": [{"change": "¹⁵N in place of ¹⁴N at N#1 and N#2", "wavenumber_cm⁻¹": 684, "shift_cm⁻¹": -14.4}], "by_method_cm⁻¹": {"r²SCAN": 699, "HSE06": 708, "RPBE": 692}, "methods'_range_as_%_of_their_mean": 2.3}, {"r²SCAN_wavenumber_cm⁻¹": 667, "degeneracy": 1, "lies": "in the gap between the host's phonon bands, from 627 to 740 cm⁻¹", "shares_of_its_kinetic_energy": {"N#1": 0.58, "Si#8": 0.11, "Si#7": 0.03}, "moves_for_a_longest_of_1": {"N#1": "0.13 -0.51 0.85", "N#2": "0.00 -0.06 0.00", "Si#5": "0.00 0.04 0.02", "Si#6": "0.03 0.07 -0.10", "Si#7": "-0.09 0.09 -0.11", "Si#8": "0.00 0.10 -0.29", "Si#9": "0.00 0.07 0.01", "C#10": "-0.05 0.10 -0.10"}, "changes_of_bonds_with_those_moves": {"N#1–Si#6": -0.46, "N#1–Si#7": -0.74, "N#1–Si#8": 1.28, "N#1–Si#9": 0.41}, "direction_of_N#1's_move": "32° from the c axis", "isotopes_in_r²SCAN": [{"change": "¹⁵N in place of ¹⁴N at N#1 and N#2", "wavenumber_cm⁻¹": 654, "shift_cm⁻¹": -13.3}, {"change": "³⁰Si in place of ²⁸Si at Si#8", "wavenumber_cm⁻¹": 665, "shift_cm⁻¹": -2.4}], "by_method_cm⁻¹": {"r²SCAN": 667, "HSE06": 678, "PBEsol": 647, "RPBE": 653}, "methods'_range_as_%_of_their_mean": 4.6}], "light_atoms_in_r²SCAN": [{"atom": "N#1", "neighbours_Å": {"Si#6": 1.83, "Si#7": 1.836, "Si#8": 1.865, "Si#9": 1.99}, "principal_axes": [{"axis": "-1.00 -0.04 0.07", "force_constant_eV/Å²": 23.1, "own_wavenumber_cm⁻¹": 670, "quartiles_cm⁻¹": [700, 700, 700]}, {"axis": "-0.08 0.43 -0.90", "force_constant_eV/Å²": 19.9, "own_wavenumber_cm⁻¹": 622, "quartiles_cm⁻¹": [530, 670, 670]}, {"axis": "0.00 0.90 0.43", "force_constant_eV/Å²": 10.8, "own_wavenumber_cm⁻¹": 457, "quartiles_cm⁻¹": [350, 480, 500]}]}, {"atom": "N#2", "neighbours_Å": {"Si#3": 1.798, "Si#4": 1.799, "Si#5": 1.811}, "principal_axes": [{"axis": "-1.00 -0.01 0.01", "force_constant_eV/Å²": 26.9, "own_wavenumber_cm⁻¹": 723, "quartiles_cm⁻¹": [740, 740, 810]}, {"axis": "0.01 -0.39 0.92", "force_constant_eV/Å²": 25.3, "own_wavenumber_cm⁻¹": 701, "quartiles_cm⁻¹": [730, 730, 770]}, {"axis": "0.00 0.92 0.39", "force_constant_eV/Å²": 9.79, "own_wavenumber_cm⁻¹": 436, "quartiles_cm⁻¹": [320, 410, 500]}]}], "bonds_by_method_Å": {"mean from N#1 to Si#6, Si#7 and Si#8": {"r²SCAN": 1.844, "HSE06": 1.841, "PBEsol": 1.855, "RPBE": 1.852}, "mean from N#2 to Si#3, Si#4 and Si#5": {"r²SCAN": 1.803, "HSE06": 1.8, "PBEsol": 1.825, "RPBE": 1.82}}, "host_crystal": {"primitive_cell_Å": ["3.0779 0.0000 0.0000", "-1.5390 2.6655 0.0000", "0.0000 0.0000 10.0772"], "supercell_matrices": {"96 sites": [[4, 2, 0], [-2, 2, 0], [1, 2, 1]]}}, "run_times": ["r²SCAN relaxation, force constants and local modes, in VASP, in the small cell (96 atoms): 3,314 s on 16 vCPUs (AMD EPYC).", "HSE06 relaxation and displacements, in VASP, in the small cell (96 atoms): 820 s on 32 vCPUs (Intel Xeon).", "PBEsol relaxation and displacements, in VASP, in the small cell (96 atoms): 370 s on 16 vCPUs (AMD EPYC).", "RPBE relaxation and displacements, in VASP, in the small cell (96 atoms): 370 s on 16 vCPUs (AMD EPYC).", "r²SCAN single point at another spin, in VASP, in the small cell (96 atoms): 186 s on 16 vCPUs (AMD EPYC)."]}